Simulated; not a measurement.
{"film": "amorphous In–Ga–Zn oxide (In:Ga:Zn = 1:3:6)", "defect": "an oxygen vacancy", "series": "Oxygen vacancies in amorphous In–Ga–Zn oxide (In:Ga:Zn = 1:3:6), from site to site", "method": "Plane-wave PAW DFT in our DFT code, at the one k-point (¼, ¼, ¼) and at the film's own fixed lattice. r²SCAN found the structures, with the middle of a smooth cutoff at 330 eV in the searches and then at 540 eV. HSE06, DD-PBE0 and HISS are single points at those structures, at 510 eV. DD-PBE0 has 1/ε∞ = 0.288 of exact exchange, by the film's calculated ε∞, and HISS is a double range-separated hybrid. An even number of electrons was relaxed without spin, and then tested for a lower magnetic state in r²SCAN, but in the hybrids only at saddles with a narrow gap. \"HSE06, relaxed\" is no single point, but has each structure converged again in HSE06. At each charge DFT relaxed starting structures about the site, and for a full shell that stayed there a learned potential proposed more. The lowest form at the site was taken, which needn't be the lowest in the cell. Where hops were searched, it then settled, step by step, into any lower minimum that it reaches with its electrons kept, either over less than 0.2 eV or, if that minimum is no hop away, by a way no higher than its lowest hop. Values are for the settled form unless they say otherwise. A vacancy lies at that O site of the perfect film which is left over when all O are matched to those by the least movement, so it can move while trapped electrons stay on some of the same metals. An ionised one often settles at another site, and its main level then includes that move. Annealing, which wasn't done, would let an ionised one find lower sites and the glass close up further about it, and so raise its levels. A hop moves an O or H by over 1.5 Å to another site, or changes what an H is bonded to. It keeps any trapped electrons at every minimum and saddle on its way, and in r²SCAN has a barrier back of at least 0.15 eV. Its barrier is r²SCAN's highest saddle over the start, with no zero-point energy or correction for images. Where it has several, those within 0.1 eV of that one were tested too, and some lower ones, as where its prefactor is large. Its rate adds the waiting time over any of them that lengthens the wait by a quarter or more in some method. An untested one may still be the slowest. A rate is along that one way, and counts no time in any minimum but the start. A hop's end may fall further. A single hop may be undone, so these aren't the activation energies of diffusion. Climbing-image nudged elastic bands (NEBs) ran towards the likeliest neighbouring minima. A saddle was sought at each hump, and any that converged was relaxed down both sides, until saddles, or NEBs with no hump, joined the two ends, or a few rounds had run. The lowest hops found are given, with each sort of end in turn. Rates are from harmonic transition-state theory with quantum modes and no thermal expansion, times Skodje and Truhlar's tunnelling factor for a parabolic barrier. A prefactor is one saddle's rate divided by exp(−barrier/kT), so it includes the zero-point energy, which the barrier leaves out. Every method's rate has r²SCAN's prefactor, in which any other mode within 15 cm⁻¹ of zero counts as 15. The modes are the whole cell's, at the lower cutoff. Structures and charges are r²SCAN's. In, Ga and Zn count as bonded to O within 2.65, 2.35 and 2.5 Å, and to H within 2.45, 2.2 and 2.25. A bond to O is broken or made if it passes that by 0.15 Å on both sides. Coordinates are in Å from the O, the vacant site, the H or the middle of two H.", "film's_making": "The film is modelled by 8 cubic, periodic and stoichiometric cells of 154 atoms, with no surface and no hydrogen of their own. A learned potential cooled each from a melt, at 10 K/ps from 1,900 to 700 K, at no pressure. r²SCAN relaxed the cells to zero pressure, though a cube keeps a shear stress of about 1 GPa, and aged them: it put a vacancy (neutral, and +2) or a proton at each O, or a hydride beside each metal atom, relaxed, undid that and relaxed again, and kept any form that was over 0.04 eV lower with no O–O or metal–metal bond. A wider search can still find lower ones. A sputtered or ALD film isn't made so, and its structure may differ.", "known_errors": "At 34 sites r²SCAN's search was repeated with twice the effort and another seed. Of their 50 lowest barriers, 37 stayed within 0.05 eV. The rest moved by a median of 24%, and three several-fold, mostly as the defect began in another form. At the full cutoff and with opposite finite differences, 12 hops' r²SCAN prefactors moved by 0.08 of a decade (root mean square; 20%), but the harmonic approximation itself wasn't tested. Converged again in cells eight times as large, in r²SCAN at the lower cutoff, 61 barriers moved by 0.10 eV (root mean square; 12% of their mean), and most where the defect rearranges the film widely. Nine more had saddles whose filled level lay over r²SCAN's conduction edge or within 0.3 eV of it, and at least four of those ionised. Even with their electrons kept at the defect, the nine fell by 25% on average (17% in HSE06 at those structures), and two by over 75%. At the same structures, 31 r²SCAN barriers differed in VASP by 0.05 eV (root mean square; 6%). Against the RPA at the same structures, 36 barriers of defects with H were on average 12% lower in r²SCAN, and 7 to 8% in HSE06 and DD-PBE0, while HISS's scattered by 12%. For 24 of bare vacancies, the root mean square difference was 5% in HSE06 and DD-PBE0, 10% in r²SCAN and 14% in HISS. ", "lab_check": "We found no measured barrier or rate that is known to be this defect's, so these values are unchecked. Models of films' anneals and transistors' drift that were built on like calculations have missed their tests against measurements.", "cell": {"atoms": "In7 Ga21 Zn42 O84", "side_Å": 12.43, "film's_density_g/cm³": 5.44}, "site": "cell 6, site 124 (GaZn2), an O that was chosen at random, apart from its cell's others", "charges": [{"charge": "+2", "start": {"vacant_O_site_in_the_perfect_film,_which_isn't_the_chosen_one": {"its_metals_(and_how_many_O_each_has)": "Ga at 1.83 Å (4 O), Zn at 1.94 Å (4 O), Zn at 2.09 Å (4 O), Zn at 2.41 Å (5 O)", "Bader_charge_e": -1.32, "electron's_potential_energy_over_the_mean_at_O_eV": 0.24}}, "search": "19 relaxations at neighbouring places, 52 NEBs and 51 saddles", "hops": [{"hop": "the vacancy moves", "saddles_on_the_way": 2, "film's_change": {"furthest_move": "O by 1.56 Å", "move_over_0.5_Å": "6 O, 3 Zn and 1 In", "bonds_broken": "2 In–O and 4 Zn–O", "bonds_made": "1 In–O and 7 Zn–O"}, "saddle": {"its_unstable_mode_moves_most": "O", "moving_O's_metals": "Ga at 1.87 Å (4 O), Ga at 1.94 Å (5 O), In at 2.32 Å (6 O)", "atoms_within_3.5_Å_of_the_moving_O_xyz": "O 0.00 0.00 0.00; Ga -0.74 0.43 1.66; Ga 1.68 0.13 -0.98; In -0.82 -1.87 -1.10; O 0.87 -1.08 -2.14; Zn -0.81 2.36 -0.66; O -2.18 1.32 0.84; Zn 1.31 -2.04 1.24; O 2.52 1.46 -0.02; O 2.65 -1.23 0.13; O -1.42 -1.04 2.41; O 0.30 1.58 2.67; O -2.53 -0.61 -1.84; O 0.09 -3.29 0.28; Zn -3.46 0.01 -0.18", "imaginary_wavenumber_cm⁻¹": 118}, "end": {"metals_about_the_emptied_site": "InGaZn"}, "end_over_the_start_eV": {"r²SCAN": -0.27, "HSE06": -0.15, "DD-PBE0": -0.11, "HISS": 0.04}, "barrier_eV": {"r²SCAN": 0.29, "HSE06": 0.39, "DD-PBE0": 0.44, "HISS": 0.61, "HSE06, relaxed": 0.39}, "barrier's_range_across_methods": {"eV": 0.32, "percent_of_their_mean": 75}, "zero-point_change_eV": -0.1, "other_saddles_that_slow_it": [{"over_r²SCAN's_highest_eV": {"r²SCAN": -0.18, "HSE06": -0.24, "DD-PBE0": -0.28, "HISS": -0.39}, "imaginary_wavenumber_cm⁻¹": 50, "zero-point_change_eV": -0.04, "prefactor_THz": {"100 °C": 13.0, "250 °C": 12.0, "400 °C": 11.0}}], "rates": {"100 °C": {"prefactor_THz": 370.0, "log10_of_the_rate_per_second": {"r²SCAN": 10.6, "HSE06": 9.3, "DD-PBE0": 8.6, "HISS": 6.3, "HSE06, relaxed": 9.3}, "range_in_decades": 4.2}, "250 °C": {"prefactor_THz": 260.0, "log10_of_the_rate_per_second": {"r²SCAN": 11.5, "HSE06": 10.6, "DD-PBE0": 10.2, "HISS": 8.5, "HSE06, relaxed": 10.6}, "range_in_decades": 2.9}, "400 °C": {"prefactor_THz": 230.0, "log10_of_the_rate_per_second": {"r²SCAN": 11.9, "HSE06": 11.3, "DD-PBE0": 11.0, "HISS": 9.8, "HSE06, relaxed": 11.3}, "range_in_decades": 2.1}}, "notes": ["At the end, relaxing in HSE06 led to another structure, with a move of 0.7 Å, so that has no value.", "Its rates count the other saddle given too, while the barrier and the prefactor beside them are those of r²SCAN's highest alone. A height over it is from single points at both saddles, as the search left them, with spin tested only at a narrow gap. Relaxed HSE06 takes HSE06's."]}, {"hop": "the vacancy moves", "saddles_on_the_way": 5, "film's_change": {"furthest_move": "O by 1.63 Å", "move_over_0.5_Å": "7 O, 4 Zn, 1 Ga and 1 In", "bonds_broken": "1 In–O, 2 Ga–O and 4 Zn–O", "bonds_made": "1 In–O, 1 Ga–O and 4 Zn–O"}, "saddle": {"its_unstable_mode_moves_most": "O", "moving_O's_metals": "Ga at 1.76 Å (4 O), Zn at 1.90 Å (4 O), In at 2.08 Å (6 O)", "atoms_within_3.5_Å_of_the_moving_O_xyz": "O 0.00 0.00 0.00; Ga 1.14 0.94 0.96; Zn -0.58 -0.29 -1.79; In -1.08 -1.46 1.02; O 0.03 -0.07 2.51; O 1.90 1.69 -0.63; O -1.22 -2.13 -1.10; O -2.85 -0.19 0.29; O 1.09 -0.90 -2.53; Zn -2.69 1.47 -0.67; Ga 2.19 -1.80 -1.37; O -1.86 0.98 -2.49; O 1.47 -3.01 -0.16", "imaginary_wavenumber_cm⁻¹": 96}, "end": {"metals_about_the_emptied_site": "InGa2Zn"}, "end_over_the_start_eV": {"r²SCAN": 0.31, "HSE06": 0.22, "DD-PBE0": 0.2, "HISS": 0.09, "HSE06, relaxed": 0.22}, "barrier_eV": {"r²SCAN": 0.49, "HSE06": 0.4, "DD-PBE0": 0.38, "HISS": 0.27, "HSE06, relaxed": 0.4}, "barrier's_range_across_methods": {"eV": 0.22, "percent_of_their_mean": 57}, "zero-point_change_eV": 0.05, "other_saddles_that_slow_it": [{"over_r²SCAN's_highest_eV": {"r²SCAN": -0.06, "HSE06": 0.0, "DD-PBE0": 0.03, "HISS": 0.16}, "imaginary_wavenumber_cm⁻¹": 68, "zero-point_change_eV": -0.01, "prefactor_THz": {"100 °C": 6.3, "250 °C": 6.3, "400 °C": 6.3}}], "rates": {"100 °C": {"prefactor_THz": 0.58, "log10_of_the_rate_per_second": {"r²SCAN": 5.2, "HSE06": 6.3, "DD-PBE0": 6.6, "HISS": 7.0, "HSE06, relaxed": 6.3}, "range_in_decades": 1.9}, "250 °C": {"prefactor_THz": 0.77, "log10_of_the_rate_per_second": {"r²SCAN": 7.2, "HSE06": 8.0, "DD-PBE0": 8.1, "HISS": 8.6, "HSE06, relaxed": 7.9}, "range_in_decades": 1.5}, "400 °C": {"prefactor_THz": 0.87, "log10_of_the_rate_per_second": {"r²SCAN": 8.3, "HSE06": 8.9, "DD-PBE0": 9.0, "HISS": 9.5, "HSE06, relaxed": 8.9}, "range_in_decades": 1.2}}, "notes": ["Its rates count the other saddle given too, while the barrier and the prefactor beside them are those of r²SCAN's highest alone. A height over it is from single points at both saddles, as the search left them, with spin tested only at a narrow gap. Relaxed HSE06 takes HSE06's."]}, {"hop": "the vacancy moves", "saddles_on_the_way": 2, "film's_change": {"furthest_move": "O by 1.72 Å", "move_over_0.5_Å": "4 O and 3 Zn", "bonds_broken": "1 In–O, 1 Ga–O and 3 Zn–O", "bonds_made": "1 In–O, 1 Ga–O and 4 Zn–O"}, "saddle": {"its_unstable_mode_moves_most": "O", "moving_O's_metals": "Ga at 1.84 Å (4 O), Zn at 1.96 Å (4 O), Zn at 2.47 Å (5 O), Zn at 2.49 Å (4 O)", "atoms_within_3.5_Å_of_the_moving_O_xyz": "O 0.00 0.00 0.00; Ga 1.64 0.45 -0.69; Zn -0.91 0.11 1.73; Zn 0.28 -2.02 -1.40; Zn -2.18 -1.15 -0.30; O -2.51 0.46 0.65; O 2.04 -1.16 -1.45; Zn -1.96 2.04 -0.24; O 2.66 1.34 0.61; O -1.65 -1.56 -2.13; O 0.04 1.41 2.88; O 0.75 -3.16 0.22; Ga 1.52 -2.39 1.66; O 2.30 -0.91 2.33; O 2.26 1.40 -2.18; Zn 2.16 1.00 2.54", "imaginary_wavenumber_cm⁻¹": 107}, "end": {"metals_about_the_emptied_site": "GaZn2"}, "end_over_the_start_eV": {"r²SCAN": 0.52, "HSE06": 0.57, "DD-PBE0": 0.59, "HISS": 0.69, "HSE06, relaxed": 0.57}, "barrier_eV": {"r²SCAN": 0.69, "HSE06": 0.71, "DD-PBE0": 0.73, "HISS": 0.8, "HSE06, relaxed": 0.7}, "barrier's_range_across_methods": {"eV": 0.12, "percent_of_their_mean": 16}, "zero-point_change_eV": -0.05, "rates": {"100 °C": {"prefactor_THz": 46.0, "log10_of_the_rate_per_second": {"r²SCAN": 4.4, "HSE06": 4.1, "DD-PBE0": 3.8, "HISS": 2.8, "HSE06, relaxed": 4.2}, "range_in_decades": 1.6}, "250 °C": {"prefactor_THz": 39.0, "log10_of_the_rate_per_second": {"r²SCAN": 7.0, "HSE06": 6.8, "DD-PBE0": 6.6, "HISS": 5.8, "HSE06, relaxed": 6.8}, "range_in_decades": 1.1}, "400 °C": {"prefactor_THz": 37.0, "log10_of_the_rate_per_second": {"r²SCAN": 8.4, "HSE06": 8.3, "DD-PBE0": 8.1, "HISS": 7.5, "HSE06, relaxed": 8.3}, "range_in_decades": 0.9}}}]}, {"charge": "0", "start": {"vacant_O_site_in_the_perfect_film": {"its_metals_(and_how_many_O_each_has)": "Ga at 1.82 Å (4 O), Zn at 1.91 Å (4 O), Zn at 1.97 Å (4 O)", "Bader_charge_e": -1.32, "electron's_potential_energy_over_the_mean_at_O_eV": 0.54}, "trapped_electrons": {"of_the_highest_filled_level": "Ga with 3 O has 20% (and gains 0.73 e), Zn with 3 O has 19% (and gains 0.46 e)", "closest_of_those_metals": "Ga–Zn at 2.56 Å, against 3.46 in the perfect film"}}, "search": "13 relaxations at neighbouring places, 16 NEBs and 14 saddles", "ionising": "It can give electrons to the conduction band. In r²SCAN the lowest such way found has its top 0.68 eV over the start. That is only an upper bound, and has no rate, since the band lies well over its true edge at this k-point.", "hops": "None with a converged saddle and its electrons trapped all the way was found within about 3.5 eV, which doesn't show that there is none."}], "note_on_the_runs": "A run of rough relaxations has up to four, with the time of all and the steps of the longest.", "run_times": ["rough r²SCAN relaxations of a search, in our DFT code, 10 runs (153 atoms): 61 to 532 s each on 8 vCPUs (AMD EPYC).", "rough r²SCAN bands, with their saddles and descents, in our DFT code, 68 runs (153 atoms): 140 to 1,242 s each on 8 vCPUs (AMD EPYC, Intel Xeon).", "r²SCAN saddle search and single point, in our DFT code, 3 runs (153 atoms): 220 to 264 s each on 8 vCPUs (AMD EPYC).", "single points in HSE06, DD-PBE0, HISS, with the search for lower states, in our DFT code, 6 runs (153 atoms): 34 to 62 s each on one H200.", "HSE06 saddle search and single point, in our DFT code, 3 runs (153 atoms): 23 to 31 s each on one H200.", "r²SCAN relaxation and single point, in our DFT code, 4 runs (153 atoms): 189 to 287 s each on 8 vCPUs (AMD EPYC).", "HSE06 relaxation and single point, in our DFT code, 3 runs (153 atoms): 19 to 29 s each on one H200.", "the whole cell's rough r²SCAN force constants, by finite differences, in our DFT code, 4 runs (153 atoms): 128 to 157 s each on one H200.", "the whole cell's rough r²SCAN force constants, by finite differences, in our DFT code, 4 runs (153 atoms): 136 to 143 s each on one H100.", "single points in r²SCAN, HSE06, DD-PBE0, HISS, with the search for lower states, in our DFT code, 6 runs (153 atoms): 37 to 43 s each on one H100."]}